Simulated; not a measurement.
{"formula": "ScZr3Ru4", "space_group": "R-3m", "property": "Bader charges", "method": {"name": "r²SCAN, with Bader's analysis of the density", "program": "our DFT code", "known_error": "In our tests on over 100 crystals, our DFT code's and VASP's mean charges of an element differed by 0.01 e in the median, and by about 0.3 e at most, in perchlorates, where our DFT code's match a calculation with all the electrons."}, "notes": ["Sites are numbered by element in the order of the structure's list, and are given only where an element's atoms differ by 0.05 e or more.", "A Bader charge is not an oxidation state: in a salt it's usually smaller, and in an alloy it also counts how the atoms share the space.", "Our own script averages the atoms' charges, and gives any maximum of the density on a bond between two like atoms of a non-metal or metalloid to those atoms.", "Electrons between the atoms, as in an electride, count as an atom's unless the density has a maximum there."], "values": {"mean_charges_e": {"Sc": 1.54, "Zr": 1.55, "Ru": -1.55}, "charges_of_unlike_sites_e": {"Ru1": -1.51, "Ru2": -1.58}, "mean_basin_volumes_Å3": {"Sc": 10.0, "Zr": 13.0, "Ru": 21.9}}, "structure": {"cell": {"a": 4.591, "c": 22.471}, "sites": [["Sc", "3a", 0, 0, 0], ["Zr", "3b", 0, 0, 0.5], ["Zr", "6c", 0, 0, 0.2518], ["Ru", "6c", 0, 0, 0.1258], ["Ru", "6c", 0, 0, 0.3759]], "relaxed_in": "r²SCAN", "starting_structure": "a guess, made by putting other elements into another crystal's structure, and relaxing or resizing it with learned potentials"}, "ground_state": {"method": "r²SCAN", "program": "our DFT code", "energy_above_hull_meV_per_atom": 0, "magnetic_order": "none"}, "run_times": {"this_property": ["Our DFT code, r²SCAN single point with Bader charges (8 atoms, 864 k-points): 25 s on 4 vCPUs (AMD EPYC)."]}}